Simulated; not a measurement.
{"title": "Electromigration barriers: the Pd antisite with a vacancy in PdAl", "crystal": {"formula": "PdAl", "structure": "B20", "space group": "P2_13 (198)", "r²SCAN conventional cell's edges in Å, and its angles": [4.866, 4.866, 4.866, 90.0, 90.0, 90.0]}, "method": "Plane-wave PAW DFT in our DFT code, in a periodic cell of 128 sites, at the perfect crystal's lattice at 0 K, with no spin–orbit coupling or zero-point energy. The learned potential PET-MAD proposed the starting structures, and gives none of the values. Structures and vibrations are r²SCAN's, without spin, with 0.25 eV of Gaussian smearing and k-points about 0.23 Å⁻¹ apart. Energies are single points on an interpolated mesh that is three times as fine, extrapolated from 0.15 eV of smearing to none, each with a search for lower electronic and magnetic states at 0.32 Å⁻¹. PBEsol and RPBE take those structures, scaled to their own volumes of the crystal. The smooth cutoff's middle is 390 eV in r²SCAN and 360 eV in the others. Each energy is corrected to zero pressure, by r²SCAN's stress and bulk modulus. The vibrations of form 2, form 3, form 5, form 4, form 6, the saddle of hop 8, the saddle of hop 9, the saddle of hop 11, the saddle of hop 12, the saddle of hop 13, the saddle of hop 14 and the saddle of hop 15 were run separately, in 214 minutes on an H100, and aren't among its listed runs.", "lab_check": "This method missed its lab check. The main method differed from the measured values of 12 energies of vacancies' formation and migration by 12% on average; 5 elements' activation energies of self-diffusion by 3% on average; 5 elements' diffusion coefficients at high temperatures by a factor of 6.9 on average (all too low); 7 tracers' activation energies in compounds by 27% on average (5 too high); and 4 tracers' diffusion coefficients in compounds by a factor of 110 on average (all too low). Those are in Al, Co, Cu, Mo, MoSi2, Ni2Si, Ni3Al, NiAl, TiAl and W, and we found no firm value for Ru, Rh or Ir. Only the compounds' tracers were outside our limits. Compounds were taken as exactly stoichiometric, though a slight excess of one element can move their energies by more than these misses.", "our_tests": "In r²SCAN, in five or six crystals of high symmetry, cells of over twice the size moved 24 single defects' formation energies by 2% on average (0.13 eV at most), and 10 vacancies' barriers by 2% (0.08 eV). One of those cells' 9 searches for an interstitial missed its lowest form, by 0.2 eV. Denser k-points moved such energies by under 1% on average, and prefactors by up to threefold. A second search, on another potential, repeated 20 of 20 defects' barriers, and VASP's single points differed on 13 by under 1% on average (0.04 eV at most). A search can still miss a lower form or route. ", "about": "As this defect travels it carries 2 Al atoms the other way and 1 Pd atom with it. A migration barrier is the highest saddle of the lowest route found on which the defect advances without end, over the lowest form that has the same atoms, which needn't lie on that route. How much it carries depends on its number too, so the activation energy adds its formation energy, with atoms taken from or given to the bulk. That is an effective energy at 300 °C, with the chemical potentials that the bulk's single defects set at the exact composition. Rates are from classical harmonic transition-state theory, with the forms in equilibrium with each other, and are poor for barriers under about 0.15 eV. All methods use r²SCAN's vibrations of all the free atoms, in which any mode under 1.0 THz counts as that, but for a saddle's unstable one. Diffusion is that of a walk on the listed hops. A hop with no prefactor of its own takes that of r²SCAN's limiting one, and a form with no vibrations of its own takes the entropy of r²SCAN's lowest. The walk's count of parallel paths can be threefold off. The temperatures stand for a working chip, an accelerated test and the hottest step in making its wiring, at zero pressure. The current's force isn't calculated here. Lengths are in Å, volumes in Å³, charges in e and moments in μB. Bader charges are rough, and are left out where the program found their basins unstable.", "search": {"about": "The potential tried hops of near atoms of either element into an empty site, and of two in a chain where one alone fell back. The defect had to stay within about 5 Å across, with at most three further misplaced atoms or empty sites. It sought no saddle over 7 eV. r²SCAN screened the likely hops by single points, and refined the lowest routes by climbing-image elastic bands.", "on the potential": {"forms": 140, "elastic bands": 244}, "in r²SCAN": {"single points": 40, "relaxations": 11, "elastic bands": 15}}, "effective formation energy of its lowest form, eV": {"r²SCAN": 3.07, "PBEsol": 3.29, "RPBE": 2.78, "spread": "0.50 eV, or 17% of their mean size"}, "binding energy of form 1 against its parts far apart (Al vacancy and Pd on Al's site), in eV, positive if bound": {"r²SCAN": 0.29, "PBEsol": 0.26, "RPBE": 0.23}, "supercell": [[9.731, 9.731, 0.0], [9.731, 0.0, 9.731], [9.731, -9.731, 0.0]], "perfect crystal, in r²SCAN": {"Al": {"mean Bader charge": 1.9, "mean Bader volume": 6.3}, "Pd": {"mean Bader charge": -1.9, "mean Bader volume": 22.5}}, "forms, with energies over each method's lowest": [{"form": 1, "energy, eV": {"r²SCAN": 0.0, "PBEsol": 0.0, "RPBE": 0.0}, "in r²SCAN": {"parts": [{"part": "Al vacancy", "neighbours": {"Pd": "1 at 2.48, 1 at 2.51, 1 at 2.54, 1 at 2.56, 2 at 2.64, 1 at 2.66", "Al": "1 at 2.95, 1 at 2.96, 4 at 2.99"}, "neighbours in the perfect cell": {"Pd": "1 at 2.56, 3 at 2.58, 3 at 2.65", "Al": "6 at 3.01"}, "neighbours' mean Bader charges": {"Pd": -1.58, "Al": 1.88}}, {"part": "Pd on Al's site", "neighbours": {"Pd": "2 at 2.71, 4 at 2.73 to 2.75, 1 at 2.76", "Al": "1 at 2.83, 1 at 2.86, 1 at 2.87, 1 at 2.89, 1 at 2.96, 1 at 2.98"}, "Bader charge": -0.49, "Bader volume": 17.0}], "the parts' distances from each other, from an antisite's lattice site": [4.24], "structure": {"elements, in order": "Al62Pd65", "positions": [[3.199, 0.7476, 1.6479], [11.4059, -6.5442, 0.7445], [20.1979, 1.6495, 3.1893], [8.9532, -0.7443, 4.1122], [8.0651, -4.1117, 1.6832], [6.5486, -1.6596, 0.766], [15.3536, 6.5508, 3.1945], [8.9824, 4.1032, 4.0892], [8.0175, 0.8056, 1.6624], [5.5589, 1.7577, 3.1827], [18.7106, -5.6208, 8.9767], [8.0362, 0.764, 6.5383], [16.1866, -6.4846, 5.552], [25.0964, 1.6703, 8.0585], [18.7094, -0.7617, 4.1109], [8.0612, 5.6057, 1.6534], [16.2712, -1.7007, 0.7711], [15.3148, -3.3083, 3.2356], [13.8397, -0.7394, 4.1168], [12.9694, -4.1856, 1.7623], [11.4152, -1.6895, 0.7779], [10.4787, -3.175, 3.1873], [13.845, -0.7391, 8.9789], [12.9582, -4.1436, 6.4717], [11.3953, -1.6609, 5.6391], [20.2311, 6.5428, 8.0432], [13.8398, 4.1101, 4.1065], [12.9214, 0.7483, 1.6768], [11.4086, 3.1896, 0.7462], [10.4672, 1.686, 3.1842], [13.8713, 4.116, 8.942], [12.9119, 0.7632, 6.5297], [11.3958, 3.1895, 5.6203], [10.4686, 1.6817, 8.0391], [13.8403, 8.9516, 4.1106], [12.9223, 5.6186, 1.6709], [11.4062, 8.0472, 0.7411], [10.4881, 6.5342, 3.1837], [23.5696, -0.7735, 8.9919], [12.9183, 5.6244, 6.5489], [21.1359, -1.6725, 5.6273], [20.2309, -3.1874, 8.0624], [18.699, -0.7401, 8.993], [17.8105, -4.092, 6.567], [16.2908, -1.6524, 5.634], [15.3705, -3.1607, 8.0915], [18.6762, 4.1024, 4.1153], [17.7751, 0.7342, 1.6791], [16.2676, 3.1836, 0.7577], [15.3468, 1.6633, 3.1895], [18.7012, 4.0924, 8.979], [17.7832, 0.7775, 6.5571], [16.2819, 3.1907, 5.6362], [15.3713, 1.7058, 8.0857], [18.7052, 8.9737, 8.9745], [17.7839, 5.6189, 6.5553], [16.2709, 8.0623, 5.625], [15.3614, 6.528, 8.0661], [23.5745, 4.1157, 8.9813], [22.6467, 0.7435, 6.5529], [21.2093, 3.2099, 5.5674], [20.2218, 1.6895, 8.058], [10.4484, -9.0106, 0.7143], [11.3149, -5.6045, 3.131], [12.8562, -8.1308, 4.1225], [13.8882, -6.6082, 1.5238], [5.5929, -4.1423, 0.7312], [6.5558, -0.6875, 3.1518], [8.0128, -3.1536, 4.1512], [9.0041, -1.6968, 1.7271], [5.6009, 0.7207, 0.7021], [16.4034, -5.6302, 3.061], [7.992, 1.7231, 4.1419], [9.036, 3.1353, 1.6798], [15.3044, -9.0028, 5.5784], [16.3199, -5.5885, 8.028], [17.7487, -8.0206, 9.014], [18.7121, -6.5736, 6.5637], [15.3477, -4.1506, 0.7266], [16.2981, -0.7526, 3.1555], [17.7521, -3.1531, 4.1353], [18.7435, -1.7209, 1.711], [10.4654, -4.1515, 0.7283], [11.4278, -0.698, 3.1517], [12.8446, -3.0661, 4.1612], [13.8815, -1.7316, 1.7392], [10.4486, -4.1464, 5.5803], [11.4423, -0.7092, 8.0213], [12.8915, -3.1535, 8.9947], [13.8745, -1.6934, 6.5968], [10.4487, 0.7174, 0.7209], [11.449, 4.1467, 3.1505], [12.8735, 1.7171, 4.1376], [13.8756, 3.1479, 1.7092], [10.4343, 0.7276, 5.5793], [21.1776, -5.5869, 8.0127], [12.8718, 1.7077, 8.9788], [13.882, 3.1556, 6.5671], [10.4595, 5.5809, 0.7109], [21.1684, -0.739, 3.134], [12.8799, 6.5726, 4.1498], [4.1421, -1.7235, 1.7096], [20.1798, -4.1457, 5.5844], [21.1763, -0.7155, 8.0389], [22.6247, -3.1771, 9.0489], [23.6087, -1.7191, 6.5909], [15.3961, -4.0496, 5.6965], [16.3175, -0.7009, 8.0298], [17.7655, -3.1447, 9.0323], [18.7509, -1.6947, 6.6026], [15.3168, 0.7081, 0.7231], [16.3003, 4.1435, 3.1536], [17.7373, 1.7027, 4.1438], [8.991, -6.5989, 1.7023], [15.3153, 0.7293, 5.5938], [16.3331, 4.1301, 8.0222], [17.7477, 1.7329, 9.0193], [18.7683, 3.1598, 6.5662], [15.3153, 5.5889, 5.5859], [26.0389, -0.7266, 8.0277], [17.7592, 6.5728, 9.0096], [9.0033, -1.7112, 6.5833], [20.1738, 0.7239, 5.5952], [21.1873, 4.1539, 8.0002], [22.6174, 1.7052, 9.0209], [13.8836, -6.6079, 6.6411], [13.8862, -5.6069, 4.0678]]}}}, {"form": 2, "energy, eV": {"r²SCAN": 0.06, "PBEsol": 0.06, "RPBE": 0.06}, "in r²SCAN": {"parts": ["Al vacancy", "Pd on Al's site"], "the parts' distances from each other, from an antisite's lattice site": [4.24], "its vibrations' entropy over form 1's, with thermal expansion, in k": 0.0, "its share of these defects at 300 °C": 0.19}}, {"form": 3, "energy, eV": {"r²SCAN": 0.11, "PBEsol": 0.09, "RPBE": 0.09}, "in r²SCAN": {"parts": ["Al vacancy", "Pd on Al's site"], "the parts' distances from each other, from an antisite's lattice site": [4.87], "its vibrations' entropy over form 1's, with thermal expansion, in k": 0.2, "its share of these defects at 300 °C": 0.09}}, {"form": 4, "energy, eV": {"r²SCAN": 0.16, "PBEsol": 0.18, "RPBE": 0.15}, "in r²SCAN": {"parts": ["Al vacancy", "Pd on Al's site"], "the parts' distances from each other, from an antisite's lattice site": [3.01], "its vibrations' entropy over form 1's, with thermal expansion, in k": -0.3, "its share of these defects at 300 °C": 0.02}}, {"form": 5, "energy, eV": {"r²SCAN": 0.17, "PBEsol": 0.16, "RPBE": 0.15}, "in r²SCAN": {"parts": ["Al vacancy", "Pd on Al's site"], "the parts' distances from each other, from an antisite's lattice site": [4.87], "its vibrations' entropy over form 1's, with thermal expansion, in k": 0.3, "its share of these defects at 300 °C": 0.03}}, {"form": 6, "energy, eV": {"r²SCAN": 0.18, "PBEsol": 0.17, "RPBE": 0.15}, "in r²SCAN": {"parts": ["Al vacancy", "Pd on Al's site"], "the parts' distances from each other, from an antisite's lattice site": [4.88], "its vibrations' entropy over form 1's, with thermal expansion, in k": 0.5, "its share of these defects at 300 °C": 0.03}}, {"form": 7, "energy, eV": {"r²SCAN": 0.19, "PBEsol": 0.18, "RPBE": 0.16}, "in r²SCAN": {"parts": ["Al vacancy", "Pd on Al's site"], "the parts' distances from each other, from an antisite's lattice site": [4.88]}}, {"form": 8, "energy, eV": {"r²SCAN": 0.21, "PBEsol": 0.23, "RPBE": 0.2}, "in r²SCAN": {"parts": ["Al vacancy", "Pd on Al's site"], "the parts' distances from each other, from an antisite's lattice site": [3.01]}}, {"form": 9, "energy, eV": {"r²SCAN": 0.57, "PBEsol": 0.48, "RPBE": 0.53}, "in r²SCAN": {"parts": ["Pd vacancy", "Pd on Al's site", "Pd on Al's site"], "the parts' distances from each other, from an antisite's lattice site": [2.65, 2.58, 4.24]}}, {"form": 10, "energy, eV": {"r²SCAN": 0.64, "PBEsol": 0.51, "RPBE": 0.59}, "in r²SCAN": {"parts": ["Pd vacancy", "Pd on Al's site", "Pd on Al's site"], "the parts' distances from each other, from an antisite's lattice site": [2.56, 2.65, 4.88]}}, {"form": 11, "energy, eV": {"r²SCAN": 0.68, "PBEsol": 0.58, "RPBE": 0.64}, "in r²SCAN": {"parts": ["Pd vacancy", "Pd on Al's site", "Pd on Al's site"], "the parts' distances from each other, from an antisite's lattice site": [2.65, 2.58, 4.87]}}], "hops, with energies likewise": [{"hop": 1, "from form": 4, "to form": 8, "moves": ["Al goes 2.79 Å, from Al's site to Al's site"], "saddle, eV": {"r²SCAN": 0.71, "PBEsol": 0.69, "RPBE": 0.62}}, {"hop": 2, "from form": 1, "to form": 9, "moves": ["Pd goes 2.17 Å along about ⟨012⟩, from Pd's site to Al's site"], "saddle, eV": {"r²SCAN": 0.69, "PBEsol": 0.65, "RPBE": 0.63}}, {"hop": 3, "from form": 9, "to form": 2, "moves": ["Pd goes 2.09 Å, from Al's site to Pd's site"], "saddle, eV": {"r²SCAN": 0.73, "PBEsol": 0.7, "RPBE": 0.66}}, {"hop": 4, "from form": 3, "to form": 11, "moves": ["Pd goes 1.96 Å along about ⟨01-2⟩, from Pd's site to Al's site"], "saddle, eV": {"r²SCAN": 0.76, "PBEsol": 0.72, "RPBE": 0.69}}, {"hop": 5, "from form": 6, "to form": 10, "moves": ["Pd goes 2.01 Å, from Pd's site to Al's site"], "saddle, eV": {"r²SCAN": 0.76, "PBEsol": 0.7, "RPBE": 0.66}}, {"hop": 6, "from form": 11, "to form": 5, "moves": ["Pd goes 2.23 Å along about ⟨012⟩, from Al's site to Pd's site"], "saddle, eV": {"r²SCAN": 0.9, "PBEsol": 0.85, "RPBE": 0.81}}, {"hop": 7, "from form": 10, "to form": 7, "moves": ["Pd goes 2.15 Å along about ⟨1-11⟩, from Al's site to Pd's site"], "saddle, eV": {"r²SCAN": 1.03, "PBEsol": 1.0, "RPBE": 0.89}}, {"hop": 8, "from form": 7, "to form": 1, "moves": ["Al goes 2.97 Å, from Al's site to Al's site"], "saddle, eV": {"r²SCAN": 1.12, "PBEsol": 1.14, "RPBE": 1.02}, "r²SCAN Vineyard prefactor from form 1, THz": 4.8}, {"hop": 9, "from form": 2, "to form": 2, "moves": ["Al goes 2.98 Å, from Al's site to Al's site"], "saddle, eV": {"r²SCAN": 1.15, "PBEsol": 1.14, "RPBE": 1.03}, "r²SCAN Vineyard prefactor from form 1, THz": 4.6}, {"hop": 10, "from form": 5, "to form": 6, "moves": ["Al goes 2.96 Å, from Al's site to Al's site"], "saddle, eV": {"r²SCAN": 1.17, "PBEsol": 1.16, "RPBE": 1.04}, "r²SCAN Vineyard prefactor from form 1, THz": 5.8}, {"hop": 11, "from form": 2, "to form": 3, "moves": ["Al goes 2.98 Å, from Al's site to Al's site"], "saddle, eV": {"r²SCAN": 1.15, "PBEsol": 1.15, "RPBE": 1.04}, "r²SCAN Vineyard prefactor from form 1, THz": 5.2}, {"hop": 12, "from form": 1, "to form": 3, "moves": ["Al goes 3.0 Å, from Al's site to Al's site"], "saddle, eV": {"r²SCAN": 1.18, "PBEsol": 1.17, "RPBE": 1.06}, "r²SCAN Vineyard prefactor from form 1, THz": 4.7}, {"hop": 13, "from form": 5, "to form": 7, "moves": ["Al goes 2.95 Å, from Al's site to Al's site"], "saddle, eV": {"r²SCAN": 1.22, "PBEsol": 1.23, "RPBE": 1.11}, "r²SCAN Vineyard prefactor from form 1, THz": 4.9}, {"hop": 14, "from form": 8, "to form": 1, "moves": ["Al goes 2.97 Å along about ⟨11-2⟩, from Al's site to Al's site"], "saddle, eV": {"r²SCAN": 1.2, "PBEsol": 1.22, "RPBE": 1.09}, "r²SCAN Vineyard prefactor from form 1, THz": 3.1}, {"hop": 15, "from form": 7, "to form": 4, "moves": ["Al goes 2.99 Å, from Al's site to Al's site"], "saddle, eV": {"r²SCAN": 1.21, "PBEsol": 1.26, "RPBE": 1.11}, "r²SCAN Vineyard prefactor from form 1, THz": 2.8}], "directions": {"in any direction": {"the hops in one period of r²SCAN's route, each in some orientation and sense": [10, 5, 7, 8, 2, 3, 9, 11, 4, 6, 10, 5, 7, 8, 2, 3, 9, 11, 4, 6], "limiting hop": {"r²SCAN": 10, "PBEsol": 10, "RPBE": 10}, "migration barrier, eV": {"r²SCAN": 1.17, "PBEsol": 1.16, "RPBE": 1.04, "spread": "0.13 eV, or 11% of their mean size"}, "activation energy, with its formation, eV": {"r²SCAN": 4.24, "PBEsol": 4.45, "RPBE": 3.83, "spread": "0.62 eV, or 15% of their mean size"}, "r²SCAN migration volume": 4.5, "rates": {"r²SCAN unstable mode, i THz": 3.1, "r²SCAN Vineyard prefactor from form 1, in the fixed cell, THz": 5.8, "prefactor with thermal expansion, as used, THz": 39.0, "log10 of the passages over one such saddle each way, per second, over the number of defects in the lowest form": {"100 °C": {"r²SCAN": -2.2, "PBEsol": -2.0, "RPBE": -0.5, "spread": 1.7}, "300 °C": {"r²SCAN": 3.3, "PBEsol": 3.4, "RPBE": 4.4, "spread": 1.1}, "400 °C": {"r²SCAN": 4.8, "PBEsol": 4.9, "RPBE": 5.8, "spread": 1.0}}}, "log10 of the defect's own diffusion coefficient at 300 °C, in cm²/s": {"r²SCAN": -12.4, "PBEsol": -12.4, "RPBE": -11.4}, "limiting saddle, in r²SCAN": {"moving atoms": [{"element": "Al", "off the straight line": 0.33, "neighbours": {"Pd": "1 at 2.34, 1 at 2.38, 1 at 2.44, 1 at 2.60, 1 at 2.66", "Al": "1 at 2.58"}}], "structure": {"elements, in order": "Al62Pd65", "positions": [[3.2027, 0.7402, 1.6593], [11.3869, -6.5441, 0.7409], [20.2199, 1.6625, 3.1751], [8.9533, -0.7183, 4.114], [8.0591, -4.1014, 1.6721], [6.5567, -1.6678, 0.7567], [15.3582, 6.5441, 3.1896], [8.0525, 0.8103, 1.7081], [6.5753, 3.19, 0.7959], [5.6019, 1.7593, 3.2043], [18.6868, -5.6073, 8.9644], [8.0378, 0.7282, 6.5417], [16.0545, -6.6362, 5.5983], [25.1088, 1.6544, 8.0793], [18.7249, -0.6895, 4.0905], [8.0902, 5.6155, 1.6721], [16.2794, -1.6944, 0.7795], [15.2835, -3.2649, 3.2313], [13.8368, -0.7225, 4.1078], [12.9342, -4.1662, 1.7463], [11.4056, -1.6844, 0.773], [10.4746, -3.1704, 3.1768], [13.8586, -0.7634, 8.9673], [13.0204, -4.1681, 6.4424], [11.4052, -1.6625, 5.6338], [20.2352, 6.5332, 8.0405], [13.8325, 4.1127, 4.113], [12.9178, 0.7585, 1.6907], [11.4085, 3.1924, 0.7677], [10.4583, 1.7238, 3.206], [13.8401, 4.1092, 8.9635], [12.9264, 0.7551, 6.5356], [11.3466, 3.2124, 5.5996], [10.5113, 1.6467, 8.0722], [13.845, 8.9396, 4.0962], [12.9231, 5.6159, 1.6694], [11.4288, 8.0408, 0.7329], [10.4707, 6.5106, 3.1952], [23.5658, -0.7793, 8.9887], [12.9334, 5.6114, 6.555], [21.1216, -1.6723, 5.6139], [20.1837, -3.2011, 8.0325], [18.7015, -0.7678, 8.9657], [17.9512, -4.9096, 5.2932], [16.3097, -1.6278, 5.6281], [15.3992, -3.1893, 8.0597], [18.684, 4.1172, 4.1127], [17.7792, 0.7543, 1.6786], [16.2796, 3.1958, 0.7378], [15.3431, 1.6906, 3.1934], [18.7286, 4.1054, 8.9712], [17.8034, 0.7603, 6.5451], [16.281, 3.1966, 5.6345], [15.3556, 1.6809, 8.0628], [18.7144, 8.9614, 8.9652], [17.797, 5.6163, 6.5455], [16.2733, 8.0356, 5.628], [15.3502, 6.5338, 8.0698], [23.5875, 4.1134, 8.9922], [22.6278, 0.721, 6.5624], [21.2192, 3.2214, 5.5545], [20.24, 1.6846, 8.0533], [10.457, -9.0245, 0.72], [11.3249, -5.6003, 3.1198], [12.875, -8.1383, 4.1277], [13.8605, -6.6023, 1.6115], [5.5978, -4.1436, 0.7216], [6.5653, -0.6983, 3.1522], [8.0211, -3.1447, 4.1443], [9.006, -1.6789, 1.7326], [5.5978, 0.7238, 0.7228], [16.4466, -5.5394, 3.1954], [8.0253, 1.757, 4.1833], [9.0323, 3.1808, 1.7035], [15.2847, -9.0574, 5.5994], [16.3439, -5.5972, 7.9807], [17.7559, -8.0406, 9.0293], [18.7491, -6.6886, 6.6616], [15.326, -4.1618, 0.7375], [16.2772, -0.6882, 3.1327], [17.7261, -2.9647, 4.0033], [18.77, -1.6875, 1.684], [10.4447, -4.1362, 0.7144], [11.4278, -0.6867, 3.1528], [12.8375, -3.0561, 4.1471], [13.8742, -1.7296, 1.7231], [10.4665, -4.14, 5.5714], [11.4607, -0.7306, 8.0119], [12.8993, -3.1672, 8.9818], [13.8982, -1.7228, 6.5703], [10.438, 0.7162, 0.7196], [11.4639, 4.1638, 3.1528], [12.868, 1.7316, 4.1485], [13.8937, 3.1544, 1.7047], [10.453, 0.7199, 5.5855], [21.1651, -5.5861, 8.0173], [12.8831, 1.7007, 8.9996], [13.8704, 3.1509, 6.5764], [10.4686, 5.5864, 0.7146], [21.175, -0.7417, 3.13], [12.8901, 6.5729, 4.1424], [4.1527, -1.7265, 1.7003], [20.244, -4.1152, 5.574], [21.1653, -0.741, 8.0255], [22.6018, -3.1728, 9.0341], [23.5997, -1.7309, 6.5855], [15.5235, -4.0475, 5.6712], [16.3228, -0.712, 8.023], [17.7425, -3.1577, 9.0326], [18.727, -1.7165, 6.5595], [15.3118, 0.7105, 0.7224], [16.3048, 4.1502, 3.1498], [17.7448, 1.7266, 4.1485], [8.994, -6.5876, 1.703], [15.3196, 0.7408, 5.5921], [16.3202, 4.1437, 8.0329], [17.7603, 1.7193, 8.9998], [18.7785, 3.1617, 6.5645], [15.3239, 5.5821, 5.591], [26.0396, -0.7466, 8.0306], [17.7545, 6.5721, 9.0113], [9.0136, -1.7199, 6.5754], [20.1992, 0.7431, 5.5834], [21.1974, 4.1564, 7.9977], [22.6113, 1.6987, 9.0451], [13.8453, -6.6538, 6.6987], [13.8541, -5.5942, 4.1665]]}}}}, "for reference, copper's vacancy, calculated alike": {"migration barrier, eV": {"r²SCAN": 0.81, "PBEsol": 0.82, "RPBE": 0.69}, "activation energy, with its formation, eV": {"r²SCAN": 1.96, "PBEsol": 2.07, "RPBE": 1.68}}, "run_times": ["r²SCAN relaxation of the crystal, and its stresses in each functional, in our DFT code (8 atoms): 43 s on 16 vCPUs (AMD EPYC).", "r²SCAN relaxation in our DFT code (128 atoms): 6 s on one H200.", "r²SCAN single point, with a search for lower electronic states, in our DFT code (128 atoms): 18 s on one H200.", "PBEsol single point, with a search for lower electronic states, in our DFT code (128 atoms): 12 s on one H200.", "RPBE single point, with a search for lower electronic states, in our DFT code (128 atoms): 12 s on one H200.", "r²SCAN vibrations in our DFT code, 2 runs (128 atoms): 12 to 14 s each on one H200.", "search for forms and paths on a learned potential (127 atoms): 2,895 s on 16 vCPUs (AMD EPYC).", "r²SCAN single points on proposed structures in our DFT code, 7 runs (127 atoms): 159 to 909 s each on 16 vCPUs (AMD EPYC, Intel Xeon).", "r²SCAN relaxation in our DFT code, 10 runs (127 atoms): 44 to 359 s each on 16 vCPUs (AMD EPYC, Intel Xeon).", "r²SCAN climbing-image elastic band in our DFT code, 15 runs (127 atoms): 21 to 33 s each on one H100.", "r²SCAN relaxation in our DFT code (127 atoms): 10 s on one H100.", "r²SCAN single point, with a search for lower electronic states, in our DFT code, 26 runs (127 atoms): 20 to 30 s each on one H100.", "PBEsol single point, with a search for lower electronic states, in our DFT code, 26 runs (127 atoms): 14 to 23 s each on one H100.", "RPBE single point, with a search for lower electronic states, in our DFT code, 26 runs (127 atoms): 14 to 23 s each on one H100.", "r²SCAN vibrations, for some of the atoms, in our DFT code, 16 runs (127 atoms): 123 to 148 s each on one H100."]}